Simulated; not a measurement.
{"formula": "CaRh2Ge", "space_group": "P6_3/mmc", "property": "Bader charges", "method": {"name": "r²SCAN, with Bader's analysis of the density", "program": "our DFT code", "known_error": "In our tests on over 100 crystals, our DFT code's and VASP's mean charges of an element differed by 0.01 e in the median, and by about 0.3 e at most, in perchlorates, where our DFT code's match a calculation with all the electrons."}, "notes": ["Sites are numbered by element in the order of the structure's list, and are given only where an element's atoms differ by 0.05 e or more.", "A Bader charge is not an oxidation state: in a salt it's usually smaller, and in an alloy it also counts how the atoms share the space.", "Our own script averages the atoms' charges, and gives any maximum of the density on a bond between two like atoms of a non-metal or metalloid to those atoms.", "Electrons between the atoms, as in an electride, count as an atom's unless the density has a maximum there."], "values": {"mean_charges_e": {"Ca": 1.37, "Rh": -0.76, "Ge": 0.15}, "charges_of_unlike_sites_e": {"Ca1": 1.41, "Ca2": 1.34, "Ge1": -0.11, "Ge2": 0.37, "Ge3": 0.2}, "mean_basin_volumes_Å3": {"Ca": 13.2, "Rh": 20.5, "Ge": 15.2}}, "structure": {"cell": {"a": 5.596, "c": 15.342}, "sites": [["Ca", "2c", "1/3", "2/3", 0.25], ["Ca", "4f", "1/3", "2/3", 0.0415], ["Rh", "12k", 0.1669, 0.3338, 0.6295], ["Ge", "2a", 0, 0, 0], ["Ge", "2b", 0, 0, 0.25], ["Ge", "2d", "1/3", "2/3", 0.75]], "relaxed_in": "r²SCAN", "starting_structure": "a guess, made by putting other elements into another crystal's structure, and relaxing or resizing it with learned potentials"}, "ground_state": {"method": "r²SCAN", "program": "our DFT code", "energy_above_hull_meV_per_atom": 5, "magnetic_order": "none"}, "run_times": {"this_property": ["Our DFT code, r²SCAN single point with Bader charges (24 atoms, 324 k-points): 33 s on 16 vCPUs (AMD EPYC)."]}}